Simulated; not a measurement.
{"series": "Selective deposition: Cu(hfac)₂ [bis(hexafluoroacetylacetonato)copper] on a layer of SiMe₃(NMe₂) [(dimethylamino)trimethylsilane] on each surface", "what_changes": "the surface", "about": "These values are gathered from the members' own records, and the series may have further members that aren't given here. A pair of members is compared in the methods that have both. The methods disagree on it if two put it in opposite orders, each by more than any stated margin, and it's otherwise too close to tell if one is within that margin. Signs are counted likewise. A percentage is null where the mean size is within the margin. Agreement between methods doesn't show that they're right.", "quantities": [{"quantity": "the whole precursor's adsorption energy on the full layer, in eV", "methods_and_checks": ["Plane-wave PAW DFT on slabs in the DFT code. Learned potentials proposed the structures, r²SCAN+rVV10 converged them, and any other method is a single point on those. Energies have no zero-point terms. Each member has the fastest of its searched reactions, by transition-state theory at 250 °C and 10 Pa, so the sort can change along the series. A product can fall back until its by-product leaves, or until a further step uses it up, which is assumed to take a second. An H atom that splits off an arriving molecule on a metal is assumed not to return. The layer is one packing in a small periodic cell, on an ideal slab, and a missing molecule repeats in every cell. A real layer has a range of gaps, and boundaries and dirt, and can spread aside to make room. A co-reactant can also change it, as by hydrolysing a silane's remaining ligands. So these numbers don't say whether a real film grows. No barrier in a layer has been checked against a measurement. Forty cases on layers were searched again, from another seed and with twice the effort. In r²SCAN+rVV10, 76 bound states moved by 0.06 eV on average (5% of the binding), and three were lower by 0.2 to 0.9 eV. 126 reactions' tops moved by 0.15 eV (13% of their mean distance from the gas's level): 12 were lower by 0.2 to 1.3 eV, and 14 higher by 0.2 to 1.0. So the fastest rate at 250 °C moved over a hundredfold on 17 of 75 faces. Both searches share their potentials and their rules for sites, and can miss the same path. These are calculated steps on ideal slabs, and no forecast of whether or where a film grows, even where the methods agree. A rule that we built on such steps called 22 of 50 published cases of selective deposition rightly (44%), where always saying “no selectivity” gets 25."], "members": [{"member": "amorphous SiO₂ with 4.1 OH per nm²", "r²SCAN+rVV10": -0.87, "rev-vdW-DF2": -0.69, "optB88-vdW": -1.16, "HSE06-D3(BJ)": -0.75}, {"member": "bare Ru(0001)", "note": "It's held by a transfer of charge, with no bond, and so this depends on its coverage.", "r²SCAN+rVV10": -1.21, "rev-vdW-DF2": -1.21, "optB88-vdW": -1.63}, {"member": "methylated amorphous SiO₂ (a model of SiOCH), with 2.8 Si–CH₃ and 1.4 OH per nm²", "r²SCAN+rVV10": -1.03, "rev-vdW-DF2": -0.77, "optB88-vdW": -1.35, "HSE06-D3(BJ)": -0.87, "ωB97M-V": -1.08}], "agreement": {"margin": 0.1, "all methods": {"on_each_member's_sign": {"agree": 3, "disagree": 0}, "on_each_pair's_order": {"agree": 2, "disagree": 0, "too_close_to_tell": 1}}, "rev-vdW-DF2 against r²SCAN+rVV10": {"on_each_member's_sign": {"agree": 3, "disagree": 0}, "on_each_pair's_order": {"agree": 2, "disagree": 0, "too_close_to_tell": 1}, "mean_difference": 0.147, "mean_absolute_difference_as_percent_of_the_mean_size": 14.1, "mean_absolute_difference_in_changes_between_members_as_percent_of_their_mean_size": 76.5}, "optB88-vdW against r²SCAN+rVV10": {"on_each_member's_sign": {"agree": 3, "disagree": 0}, "on_each_pair's_order": {"agree": 3, "disagree": 0}, "mean_difference": -0.343, "mean_absolute_difference_as_percent_of_the_mean_size": 33.1, "mean_absolute_difference_in_changes_between_members_as_percent_of_their_mean_size": 38.2}, "HSE06-D3(BJ) against r²SCAN+rVV10": {"on_each_member's_sign": {"agree": 2, "disagree": 0}, "on_each_pair's_order": {"agree": 1, "disagree": 0}, "mean_difference": 0.14, "mean_absolute_difference_as_percent_of_the_mean_size": 14.7, "mean_absolute_difference_in_changes_between_members_as_percent_of_their_mean_size": 25.0}}}, {"quantity": "the energy of the fastest reaction's top on the full layer, from the reactants, in eV", "methods_and_checks": ["Plane-wave PAW DFT on slabs in the DFT code. Learned potentials proposed the structures, r²SCAN+rVV10 converged them, and any other method is a single point on those. Energies have no zero-point terms. Each member has the fastest of its searched reactions, by transition-state theory at 250 °C and 10 Pa, so the sort can change along the series. A product can fall back until its by-product leaves, or until a further step uses it up, which is assumed to take a second. An H atom that splits off an arriving molecule on a metal is assumed not to return. The layer is one packing in a small periodic cell, on an ideal slab, and a missing molecule repeats in every cell. A real layer has a range of gaps, and boundaries and dirt, and can spread aside to make room. A co-reactant can also change it, as by hydrolysing a silane's remaining ligands. So these numbers don't say whether a real film grows. No barrier in a layer has been checked against a measurement. Forty cases on layers were searched again, from another seed and with twice the effort. In r²SCAN+rVV10, 76 bound states moved by 0.06 eV on average (5% of the binding), and three were lower by 0.2 to 0.9 eV. 126 reactions' tops moved by 0.15 eV (13% of their mean distance from the gas's level): 12 were lower by 0.2 to 1.3 eV, and 14 higher by 0.2 to 1.0. So the fastest rate at 250 °C moved over a hundredfold on 17 of 75 faces. Both searches share their potentials and their rules for sites, and can miss the same path. These are calculated steps on ideal slabs, and no forecast of whether or where a film grows, even where the methods agree. A rule that we built on such steps called 22 of 50 published cases of selective deposition rightly (44%), where always saying “no selectivity” gets 25."], "members": [{"member": "amorphous SiO₂ with 4.1 OH per nm²", "note": "O–H* + Cu(hfac)₂ → O–Cu(hfac)* + Hhfac.", "r²SCAN+rVV10": 1.3, "rev-vdW-DF2": 1.63, "optB88-vdW": 1.04, "HSE06-D3(BJ)": 1.66}, {"member": "bare Ru(0001)", "note": "Cu(hfac)₂ → C₁₀HCuF₁₂O₄* + H*, by C–H scission. Somewhere on its path inhibitors have moved across the face, with no barrier calculated for that.", "r²SCAN+rVV10": -0.4, "rev-vdW-DF2": -0.16, "optB88-vdW": -0.54}, {"member": "methylated amorphous SiO₂ (a model of SiOCH), with 2.8 Si–CH₃ and 1.4 OH per nm²", "note": "O–H* + Cu(hfac)₂ → O–Cu(hfac)* + Hhfac. It rises to its products."}], "agreement": {"margin": 0.1, "all methods": {"on_each_member's_sign": {"agree": 2, "disagree": 0}, "on_each_pair's_order": {"agree": 1, "disagree": 0}}, "rev-vdW-DF2 against r²SCAN+rVV10": {"on_each_member's_sign": {"agree": 2, "disagree": 0}, "on_each_pair's_order": {"agree": 1, "disagree": 0}, "mean_difference": 0.285, "mean_absolute_difference_as_percent_of_the_mean_size": 33.5, "mean_absolute_difference_in_changes_between_members_as_percent_of_their_mean_size": 5.3}, "optB88-vdW against r²SCAN+rVV10": {"on_each_member's_sign": {"agree": 2, "disagree": 0}, "on_each_pair's_order": {"agree": 1, "disagree": 0}, "mean_difference": -0.2, "mean_absolute_difference_as_percent_of_the_mean_size": 23.5, "mean_absolute_difference_in_changes_between_members_as_percent_of_their_mean_size": 7.1}}}, {"quantity": "the whole precursor's adsorption energy on the layer with one molecule missing, in eV", "methods_and_checks": ["Plane-wave PAW DFT on slabs in the DFT code. Learned potentials proposed the structures, r²SCAN+rVV10 converged them, and any other method is a single point on those. Energies have no zero-point terms. Each member has the fastest of its searched reactions, by transition-state theory at 250 °C and 10 Pa, so the sort can change along the series. A product can fall back until its by-product leaves, or until a further step uses it up, which is assumed to take a second. An H atom that splits off an arriving molecule on a metal is assumed not to return. The layer is one packing in a small periodic cell, on an ideal slab, and a missing molecule repeats in every cell. A real layer has a range of gaps, and boundaries and dirt, and can spread aside to make room. A co-reactant can also change it, as by hydrolysing a silane's remaining ligands. So these numbers don't say whether a real film grows. No barrier in a layer has been checked against a measurement. Forty cases on layers were searched again, from another seed and with twice the effort. In r²SCAN+rVV10, 76 bound states moved by 0.06 eV on average (5% of the binding), and three were lower by 0.2 to 0.9 eV. 126 reactions' tops moved by 0.15 eV (13% of their mean distance from the gas's level): 12 were lower by 0.2 to 1.3 eV, and 14 higher by 0.2 to 1.0. So the fastest rate at 250 °C moved over a hundredfold on 17 of 75 faces. Both searches share their potentials and their rules for sites, and can miss the same path. These are calculated steps on ideal slabs, and no forecast of whether or where a film grows, even where the methods agree. A rule that we built on such steps called 22 of 50 published cases of selective deposition rightly (44%), where always saying “no selectivity” gets 25."], "members": [{"member": "amorphous SiO₂ with 4.1 OH per nm²", "r²SCAN+rVV10": -1.01, "rev-vdW-DF2": -0.83, "optB88-vdW": -1.3, "HSE06-D3(BJ)": -0.89, "ωB97M-V": -1.03}, {"member": "bare Ru(0001)", "r²SCAN+rVV10": -3.57, "rev-vdW-DF2": -2.95, "optB88-vdW": -3.37}], "agreement": {"margin": 0.1, "all methods": {"on_each_member's_sign": {"agree": 2, "disagree": 0}, "on_each_pair's_order": {"agree": 1, "disagree": 0}}, "rev-vdW-DF2 against r²SCAN+rVV10": {"on_each_member's_sign": {"agree": 2, "disagree": 0}, "on_each_pair's_order": {"agree": 1, "disagree": 0}, "mean_difference": 0.4, "mean_absolute_difference_as_percent_of_the_mean_size": 17.5, "mean_absolute_difference_in_changes_between_members_as_percent_of_their_mean_size": 17.2}, "optB88-vdW against r²SCAN+rVV10": {"on_each_member's_sign": {"agree": 2, "disagree": 0}, "on_each_pair's_order": {"agree": 1, "disagree": 0}, "mean_difference": -0.045, "mean_absolute_difference_as_percent_of_the_mean_size": 10.7, "mean_absolute_difference_in_changes_between_members_as_percent_of_their_mean_size": 19.1}}}]}